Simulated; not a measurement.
{"series": "Adsorption of compounds of Ru on Si(100)-(2×1), with one Cl on each dimer atom", "what_changes": "the ligands", "about": "These values are gathered from the members' own records, and the series may have further members that aren't given here. A pair of members is compared in the methods that have both. The methods disagree on it if two put it in opposite orders, each by more than any stated margin, and it's otherwise too close to tell if one is within that margin. Signs are counted likewise. A percentage is null where the mean size is within the margin. Agreement between methods doesn't show that they're right.", "quantities": [{"quantity": "adsorption energy, in eV", "methods_and_checks": ["Plane-wave PAW DFT, with one adsorbate in a periodic slab's cell. A learned potential proposed the poses, r²SCAN+rVV10 relaxed the best, and the other functionals took its lowest structure, which they relaxed again on metals and left as it was elsewhere, so another form may be lower in them. Each value is for the lowest structure found in which the adsorbate stays whole, counted from the clean slab and the free adsorbate, and is negative for binding. A member that reacted in every start, or in effect in its lowest structure, is missing. Reactions weren't searched for and no barrier was calculated, so a member with no remark on a lower product may be only metastable too. Members can also differ in their cell, as each one's coverage shows, and unlike surfaces in their slab's thickness and in how fully they're ended."], "members": [{"member": "RuO4", "note": "0.8 per nm²; O bonded to the surface's Si at 1.69 Å, with 1 Si–Si and 1 Si–Cl bonds of the slab opened; the search also met a lower product of a reaction, at -7.26 eV in r²SCAN+rVV10; its class is unchecked against measurements", "r²SCAN+rVV10": -1.81, "rev-vdW-DF2": -1.46, "RPBE-D3": -1.0, "HSE06-D3": -2.45, "ωB97M-V": -3.22}, {"member": "RuCp2", "note": "0.8 per nm²; no bond to the surface; its class is unchecked against measurements", "r²SCAN+rVV10": -0.55, "rev-vdW-DF2": -0.47, "RPBE-D3": -0.47, "HSE06-D3": -0.55, "ωB97M-V": -0.61}, {"member": "Ru(chd)(CO)3", "note": "0.8 per nm²; no bond to the surface; its class is unchecked against measurements", "r²SCAN+rVV10": -0.47, "rev-vdW-DF2": -0.41, "RPBE-D3": -0.43, "HSE06-D3": -0.5, "ωB97M-V": -0.51}, {"member": "RuCpEt(CO)2", "note": "0.8 per nm²; no bond to the surface; its class is unchecked against measurements", "r²SCAN+rVV10": -0.5, "rev-vdW-DF2": -0.44, "RPBE-D3": -0.44, "HSE06-D3": -0.52, "ωB97M-V": -0.55}, {"member": "Ru(dmbd)(CO)3", "note": "0.8 per nm²; no bond to the surface; its class is unchecked against measurements", "r²SCAN+rVV10": -0.53, "rev-vdW-DF2": -0.47, "RPBE-D3": -0.47, "HSE06-D3": -0.56, "ωB97M-V": -0.58}, {"member": "Ru(C6H6)(chd)", "note": "0.8 per nm²; no bond to the surface; its class is unchecked against measurements; its own record has a doubt", "r²SCAN+rVV10": -0.6, "rev-vdW-DF2": -0.52, "RPBE-D3": -0.53, "HSE06-D3": -0.61}, {"member": "Ru(EtCp)(dmpd)", "note": "0.8 per nm²; no bond to the surface; without the slab its periodic images attract it by 0.06 eV in r²SCAN+rVV10; its class is unchecked against measurements; its own record has a doubt", "r²SCAN+rVV10": -0.64, "rev-vdW-DF2": -0.6, "RPBE-D3": -0.61, "HSE06-D3": -0.68}], "agreement": {"margin": 0.05, "all methods": {"on_each_member's_sign": {"agree": 7, "disagree": 0}, "on_each_pair's_order": {"agree": 12, "disagree": 0, "too_close_to_tell": 9}}, "rev-vdW-DF2 against r²SCAN+rVV10": {"on_each_member's_sign": {"agree": 7, "disagree": 0}, "on_each_pair's_order": {"agree": 14, "disagree": 0, "too_close_to_tell": 7}, "mean_difference": 0.104, "mean_absolute_difference_as_percent_of_the_mean_size": 14.3, "mean_absolute_difference_in_changes_between_members_as_percent_of_their_mean_size": 22.7}, "RPBE-D3 against r²SCAN+rVV10": {"on_each_member's_sign": {"agree": 7, "disagree": 0}, "on_each_pair's_order": {"agree": 13, "disagree": 0, "too_close_to_tell": 8}, "mean_difference": 0.164, "mean_absolute_difference_as_percent_of_the_mean_size": 22.5, "mean_absolute_difference_in_changes_between_members_as_percent_of_their_mean_size": 55.6}, "HSE06-D3 against r²SCAN+rVV10": {"on_each_member's_sign": {"agree": 7, "disagree": 0}, "on_each_pair's_order": {"agree": 13, "disagree": 0, "too_close_to_tell": 8}, "mean_difference": -0.11, "mean_absolute_difference_as_percent_of_the_mean_size": 15.1, "mean_absolute_difference_in_changes_between_members_as_percent_of_their_mean_size": 45.5}, "ωB97M-V against r²SCAN+rVV10": {"on_each_member's_sign": {"agree": 5, "disagree": 0}, "on_each_pair's_order": {"agree": 6, "disagree": 0, "too_close_to_tell": 4}, "mean_difference": -0.322, "mean_absolute_difference_as_percent_of_the_mean_size": 41.7, "mean_absolute_difference_in_changes_between_members_as_percent_of_their_mean_size": 100.7}}}]}